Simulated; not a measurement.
{"material": "P-3m1 Er₂O₂Se(0001) on P6₃/mmc MoSe₂(0001)", "family": "junctions of semiconductors and insulators", "design": {"substrate": "MoSe2", "film": "Er2O2Se", "fit": 1}, "method": "One abrupt interface between two stoichiometric slabs in vacuum, at 0 K, with the film strained to the substrate. Indices are on the axes of each space group's standard setting. Each crystal was relaxed beforehand in r²SCAN+rVV10 in VASP. The learned potential PET-MAD ranked its faces and endings, and with D3 chose the arrangement, and but for magnetic metals and some other magnets set the film's thinning and inner displacements and each slab's far face, which DFT holds as they are. r²SCAN+rVV10 in our DFT code (PAW, 480 eV, dipole correction) relaxed up to 6 Å on each side of the interface, and the same atoms of each slab alone, for up to three pairs of endings. The values are those of the pair with the highest work of separation less the cost of its two cuts, which is the potential's less what the bare slabs gain in DFT. Band edges are those of the unstrained bulk crystals in HSE06, plus any spin–orbit shift from r²SCAN in VASP, lined up by the atoms' potentials in each slab's middle, and followed to the interface along any field there.", "check_against_measurements": {"summary": "The valence offsets were compared with published measurements on 103 pairs, whatever face was measured, and the conduction offsets on 40, many of them derived from measured gaps. They were 0.91 and 0.93 eV off (root mean square). Half of the valence offsets were within 0.38 eV, but 19 missed by over 1 eV, and the worst by 3.9 eV. Sorted afterwards, those with a face that is said to be made neutral by a partly filled plane, or with a warning of a field, did no better than predicting no change, and those with a gap of over 6 eV were about 1.2 eV off. The work and the dipole are unchecked. About a fifth of the library was added after this comparison: most of its magnets, ordered alloys and semimetals, every crystal of over 24 atoms, and those with Pr, Nd or a noble gas.", "properties": {"valence offset": {"bar": "missed, with a mean error in a change of 0.92 eV, against a bar of 0.35 and 1.76 for predicting no change", "least_change_taken_as_resolved": "0.95 eV"}, "conduction offset": {"bar": "missed, with a mean error in a change of 0.70 eV, against a bar of 0.35 and 1.42 for predicting no change", "least_change_taken_as_resolved": "0.95 eV"}}}, "known_limit": "Where our DFT code holds a lanthanide's 4f shell in the core, it uses pslibrary's PAW files with an added f projector. That projector was set by agreement with VASP, so a repeat in VASP isn't wholly independent.", "warnings": ["The 4f electrons of Er are held in the core, as for a trivalent atom, by pslibrary's PAW files with an added f projector that was set by agreement with VASP.", "Nothing tests how far the two crystals would react in time, or whether this interface could be grown. Other faces, endings or oxygen contents can give very different values."], "substrate": {"formula": "MoSe2", "space_group": "P6_3/mmc", "lattice_lengths_A": [3.31, 3.31, 13.126], "face": "(0001)", "cells_in_the_ending": 1, "outer_planes_before_relaxing": "Se, Mo at 1.7 Å", "on_the_relaxed_bare_face": "each element's outermost atom lies at a depth of 0.0 Å for Se and 1.7 Å for Mo", "hse06_gap_eV": 1.4, "r2scan_rvv10_gap_without_spin_orbit_coupling_eV": 1.0, "spin_orbit_coupling_included": true, "bare_ionisation_energy_eV": 5.4, "bare_electron_affinity_eV": 4.0}, "film": {"formula": "Er2O2Se", "space_group": "P-3m1", "lattice_lengths_A": [3.767, 3.767, 6.712], "face": "(0001)", "cells_in_the_ending": 1, "outer_planes_before_relaxing": "O, Er at 0.6 Å, Se at 2.5 Å", "on_the_relaxed_bare_face": "each element's outermost atom lies at a depth of 0.0 Å for O, 0.5 Å for Er and 2.5 Å for Se", "note": "The lattice lengths are the unstrained crystal's, and the bare levels the strained film's.", "hse06_gap_eV": 2.97, "r2scan_rvv10_gap_without_spin_orbit_coupling_eV": 2.5, "spin_orbit_coupling_included": true, "bare_ionisation_energy_eV": 4.82, "bare_electron_affinity_eV": 1.84}, "fit": "3 cells of Er₂O₂Se(0001) on 4 of MoSe₂(0001), with [01-10] along [11-20], in 38.0 Å² and 93 atoms; the film is strained by +1.5% and +1.5% in the plane and −1.0% along its normal", "values": {"valence_offset_eV": 0.63, "conduction_offset_eV": 2.2, "work_of_separation_J_per_m2": 0.38, "shortest_distance_across_A": 3.09, "interface_dipole_eV": 0.05, "alignment": "staggered (type II), with the lower conduction edge in MoSe₂ and the higher valence edge in Er₂O₂Se"}, "standard_errors": {}, "definitions": {"valence_offset_eV": "The film's valence edge less the substrate's.", "conduction_offset_eV": "The film's conduction edge less the substrate's.", "work_of_separation_J_per_m2": "The energy to part the interface into two relaxed slabs, with the film still strained.", "shortest_distance_across_A": "The shortest distance between an atom of the substrate and one of the film.", "interface_dipole_eV": "How far joining raises the film's levels against the substrate's, from where a common vacuum level puts them."}, "search": ["the learned potential PET-MAD, with D3's dispersion, relaxed 32 placings, and has a work of separation of 0.53 J/m² for this one", "MoSe₂ ends, before relaxing and in one cell of its face, in Se, Mo at 1.7 Å", "Er₂O₂Se ends, before relaxing and in one cell of its face, in O, Er at 0.6 Å, Se at 2.5 Å", "the potential has no spin, and was given Y in place of Er"], "other_endings": [], "bonding": "shortest distance across 3.09 Å (O–Se, the film's atom first); contacts within 1.17 times their covalent radii and 0.7 Å of both atoms' shortest: Er–Se 2.6 per nm² at 3.54 Å", "structure": {"cell_A": [[6.62, 0.0, 0.0], [-3.31, 5.733, 0.0], [0.0, 0.0, 57.6]], "symbols": "Se Mo Se Se Mo Se Se Mo Se Se Mo Se Se Mo Se Se Mo Se Se Mo Se Se Mo Se Se Mo Se Se Mo Se Se Mo Se Se Mo Se Se Mo Se Se Mo Se Se Mo Se Se Mo Se O Er Se Er O O Er Se Er O O Er Se Er O O Er Se Er O O Er Se Er O O Er Se Er O O Er Se Er O O Er Se Er O O Er Se Er O", "substrate_atoms": 48, "positions_from_the_learned_potential_A": [[1.66, 0.96, 6.54], [0.0, 1.91, 8.19], [1.66, 0.95, 9.84], [0.0, 1.91, 13.13], [1.66, 0.96, 14.79], [0.0, 1.91, 16.45], [1.66, 0.96, 19.69], [0.0, 1.91, 21.35], [1.66, 0.96, 23.01], [-0.03, 1.93, 26.25], [1.63, 0.98, 27.91], [-0.02, 1.92, 29.57], [0.0, 3.82, 6.54], [-1.65, 4.78, 8.19], [0.0, 3.82, 9.84], [-1.66, 4.78, 13.13], [0.0, 3.82, 14.79], [-1.66, 4.78, 16.45], [0.0, 3.82, 19.69], [-1.66, 4.78, 21.35], [0.0, 3.82, 23.01], [-1.69, 4.8, 26.25], [-0.04, 3.84, 27.91], [-1.69, 4.81, 29.56], [4.97, 0.96, 6.54], [3.31, 1.91, 8.19], [4.97, 0.95, 9.84], [3.31, 1.91, 13.13], [4.96, 0.96, 14.79], [3.31, 1.91, 16.45], [4.96, 0.96, 19.69], [3.31, 1.91, 21.35], [4.96, 0.96, 23.01], [3.28, 1.94, 26.26], [4.93, 0.98, 27.91], [3.29, 1.95, 29.56], [3.31, 3.82, 6.54], [1.66, 4.78, 8.19], [3.31, 3.82, 9.84], [1.66, 4.78, 13.13], [3.31, 3.82, 14.79], [1.66, 4.78, 16.45], [3.31, 3.82, 19.69], [1.66, 4.78, 21.35], [3.31, 3.82, 23.01], [1.61, 4.8, 26.26], [3.28, 3.85, 27.9], [1.6, 4.79, 29.54], [0.09, 1.24, 51.06], [-1.01, 3.15, 50.5], [1.19, 3.15, 48.51], [0.09, 1.24, 46.52], [-1.01, 3.15, 45.94], [0.09, 1.24, 44.26], [-1.01, 3.15, 43.72], [1.19, 3.15, 41.78], [0.09, 1.24, 39.84], [-1.01, 3.15, 39.29], [0.09, 1.24, 37.62], [-1.01, 3.15, 37.03], [1.2, 3.15, 35.05], [0.1, 1.24, 33.04], [-1.02, 3.16, 32.54], [3.4, 3.15, 51.06], [2.3, 5.06, 50.5], [-2.12, 5.06, 48.51], [3.4, 3.15, 46.52], [2.3, 5.06, 45.94], [3.4, 3.15, 44.26], [2.3, 5.06, 43.72], [-2.12, 5.06, 41.78], [3.4, 3.15, 39.84], [2.3, 5.06, 39.29], [3.4, 3.15, 37.62], [2.3, 5.06, 37.03], [-2.11, 5.06, 35.05], [3.41, 3.15, 33.05], [2.32, 5.07, 32.56], [0.09, 5.06, 51.06], [2.3, 1.24, 50.5], [4.5, 1.24, 48.51], [0.09, 5.06, 46.52], [2.3, 1.24, 45.94], [0.09, 5.06, 44.26], [2.3, 1.24, 43.72], [4.5, 1.24, 41.78], [0.09, 5.06, 39.84], [2.3, 1.24, 39.29], [0.09, 5.06, 37.62], [2.3, 1.24, 37.03], [4.51, 1.24, 35.05], [0.09, 5.06, 33.06], [2.29, 1.23, 32.54]], "relaxed_positions_A": [[1.66, 0.96, 6.54], [0.0, 1.91, 8.19], [1.66, 0.95, 9.84], [0.0, 1.91, 13.13], [1.66, 0.96, 14.79], [0.0, 1.91, 16.45], [1.66, 0.96, 19.69], [0.0, 1.91, 21.35], [1.66, 0.96, 23.01], [-0.02, 1.93, 26.27], [1.64, 0.98, 27.92], [-0.02, 1.92, 29.59], [0.0, 3.82, 6.54], [-1.65, 4.78, 8.19], [0.0, 3.82, 9.84], [-1.66, 4.78, 13.13], [0.0, 3.82, 14.79], [-1.66, 4.78, 16.45], [0.0, 3.82, 19.69], [-1.66, 4.78, 21.35], [0.0, 3.82, 23.01], [-1.68, 4.8, 26.26], [-0.04, 3.84, 27.92], [-1.68, 4.81, 29.58], [4.97, 0.96, 6.54], [3.31, 1.91, 8.19], [4.97, 0.95, 9.84], [3.31, 1.91, 13.13], [4.96, 0.96, 14.79], [3.31, 1.91, 16.45], [4.96, 0.96, 19.69], [3.31, 1.91, 21.35], [4.96, 0.96, 23.01], [3.29, 1.94, 26.26], [4.94, 0.98, 27.92], [3.29, 1.95, 29.58], [3.31, 3.82, 6.54], [1.66, 4.78, 8.19], [3.31, 3.82, 9.84], [1.66, 4.78, 13.13], [3.31, 3.82, 14.79], [1.66, 4.78, 16.45], [3.31, 3.82, 19.69], [1.66, 4.78, 21.35], [3.31, 3.82, 23.01], [1.62, 4.8, 26.26], [3.28, 3.85, 27.92], [1.6, 4.8, 29.57], [0.1, 1.23, 50.94], [-1.0, 3.14, 50.38], [1.2, 3.15, 48.39], [0.1, 1.24, 46.4], [-1.0, 3.15, 45.82], [0.1, 1.24, 44.14], [-1.0, 3.15, 43.6], [1.21, 3.15, 41.66], [0.1, 1.24, 39.72], [-1.0, 3.15, 39.18], [0.1, 1.24, 37.5], [-1.0, 3.15, 36.95], [1.21, 3.15, 35.02], [0.11, 1.24, 33.06], [-1.01, 3.16, 32.54], [3.41, 3.14, 50.94], [2.31, 5.05, 50.38], [-2.11, 5.06, 48.39], [3.41, 3.15, 46.4], [2.31, 5.06, 45.82], [3.41, 3.15, 44.14], [2.31, 5.06, 43.6], [-2.1, 5.06, 41.66], [3.41, 3.15, 39.72], [2.31, 5.06, 39.18], [3.41, 3.15, 37.5], [2.31, 5.06, 36.95], [-2.1, 5.06, 35.02], [3.42, 3.15, 33.08], [2.33, 5.06, 32.56], [0.1, 5.06, 50.94], [2.31, 1.23, 50.38], [4.51, 1.24, 48.39], [0.1, 5.06, 46.4], [2.31, 1.24, 45.82], [0.1, 5.06, 44.14], [2.31, 1.24, 43.6], [4.52, 1.24, 41.66], [0.1, 5.06, 39.72], [2.31, 1.24, 39.18], [0.1, 5.06, 37.5], [2.31, 1.24, 36.95], [4.52, 1.24, 35.02], [0.1, 5.06, 33.08], [2.3, 1.22, 32.55]], "largest_force_eV_per_A": 0.048}, "run_times": ["structure search with the learned potential PET-MAD and D3 (93 atoms): 164 s on 16 vCPUs (AMD EPYC).", "r²SCAN+rVV10 potentials and edges of a bulk crystal in our DFT code, 2 runs (5 to 6 atoms): 4 to 5 s each on 16 vCPUs (AMD EPYC).", "HSE06 band edges of a bulk crystal in our DFT code (6 atoms): 9 s on 16 vCPUs (AMD EPYC).", "HSE06 band edges of a bulk crystal in our DFT code (5 atoms): 28 s on 16 vCPUs (AMD EPYC).", "r²SCAN+rVV10 relaxation of a slab in our DFT code, 3 runs (45 to 93 atoms): 87 to 628 s each on 16 vCPUs (AMD EPYC).", "r²SCAN+rVV10 single point of a slab in our DFT code, 3 runs (45 to 93 atoms): 28 to 150 s each on 16 vCPUs (AMD EPYC)."]}